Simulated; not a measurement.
{"formula": "Mn12P7", "space_group": "P-6", "property": "Bader charges", "method": {"name": "r²SCAN, with Bader's analysis of the density", "program": "our DFT code", "known_error": "In our tests on over 100 crystals, our DFT code's and VASP's mean charges of an element differed by 0.01 e in the median, and by about 0.3 e at most, in perchlorates, where our DFT code's match a calculation with all the electrons."}, "notes": ["Sites are numbered by element in the order of the structure's list, and are given only where an element's atoms differ by 0.05 e or more.", "A Bader charge is not an oxidation state: in a salt it's usually smaller, and in an alloy it also counts how the atoms share the space.", "Our own script averages the atoms' charges, and gives any maximum of the density on a bond between two like atoms of a non-metal or metalloid to those atoms.", "Electrons between the atoms, as in an electride, count as an atom's unless the density has a maximum there.", "The remaining notes are on the crystal's structure and ground state.", "r²SCAN can give a metal moments that are too large, or that the real one lacks, and can choose the wrong order.", "r²SCAN's large moments on Mn made several metals' volumes over 5% too large in our tests."], "caution": "The crystal's structure or ground state is in some doubt; see the notes after the results.", "values": {"mean_charges_e": {"Mn": 0.64, "P": -1.09}, "charges_of_unlike_sites_e": {"Mn1": 0.45, "Mn2": 0.65, "Mn3": 0.76, "Mn4": 0.68, "P1": -1.15, "P2": -1.08, "P3": -1.08}, "mean_basin_volumes_Å3": {"Mn": 10.2, "P": 15.5}}, "structure": {"cell": {"a": 8.977, "c": 3.298}, "sites": [["Mn", "3j", 0.0092, 0.258, 0], ["Mn", "3j", 0.133, 0.6294, 0], ["Mn", "3k", 0.2139, 0.205, 0.5], ["Mn", "3k", 0.5219, 0.1348, 0.5], ["P", "1a", 0, 0, 0], ["P", "3j", 0.4397, 0.2796, 0], ["P", "3k", 0.1594, 0.452, 0.5]], "relaxed_in": "r²SCAN", "starting_structure": "a guess, made by putting other elements into another crystal's structure, and relaxing or resizing it with learned potentials"}, "ground_state": {"method": "r²SCAN", "program": "our DFT code", "energy_above_hull_meV_per_atom": 16, "magnetic_order": "antiferromagnetic", "kind_of_order_is_decided_in_this_method": false}, "notes_on_the_results": {"notes": ["The remaining notes are on the crystal's structure and ground state.", "The magnetic order is undecided, since the lowest states are too close to rank with confidence.", "In its magnetic order, a distortion strains the crystal by up to 0.3% and shifts atoms by up to 0.04 Å, which is averaged out in the structure that is given."]}, "run_times": {"this_property": ["Our DFT code, r²SCAN single point with Bader charges (38 atoms, 270 k-points, spin-polarised): 19 min on 16 vCPUs (AMD EPYC)."]}}